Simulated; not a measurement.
{"property": "how strain changes a point defect's energies", "host": "zinc-blende BAs", "formula": "BAs", "defect": "Si on a site of B", "symbol": "Si_B", "method": "Plane-wave PAW DFT, in a supercell of 256 sites with one k-point away from Γ, Gaussian smearing of 0.01 eV and no symmetry, at 0 K and without vibrations, dispersion or spin–orbit coupling. Each charge starts from its own lowest site, structure and spin, which a search of many sites, rebonded shapes and random moves had found in r²SCAN and HSE06, without strain and with an older build. HSE06 relaxed the atoms to 0.005 eV/Å without strain, and to 0.01 at each strain of the series. DD-r²SCAN and r²SCAN each moved the atoms again, without strain. Each method has its own lattice and elastic constants, and its cutoff's middle is 390 eV in HSE06, 450 eV in DD-r²SCAN and 450 eV in r²SCAN. DD-r²SCAN is a dielectric-dependent global hybrid on r²SCAN, whose 10.7% of exact exchange is the inverse of r²SCAN's optical permittivity. G₀W₀ gives only the slope of the host's gap, on r²SCAN's orbitals and lattice and among 6×6×6 k-points. Each relaxed cell was searched for lower electronic states. A strained one starts from the unstrained structure and magnetic order, so another form may come lower under strain. Dipoles come from the stress less the perfect supercell's, averaged over the defect's own symmetry. Charged formation energies have Kumagai and Oba's correction, with r²SCAN's static permittivity and its slope in the strain. Their dipoles take the band edge's own slope, in place of the program's estimated offset.", "known_error": "Against measurements, and as a share of their mean size, HSE06 missed the volumes of 12 dopants in Si, Ge, GaAs and diamond by 20% on average, the pressure shifts of 16 levels in Si, Ge, GaAs and InP by 19%, and the traceless dipoles of 6 defects in Si and diamond by 26%, with every clear sign right. Most of those levels' shifts are largely the band's own. No other host was checked, and so no oxide or nitride.", "definitions": "Strain and stress are positive in tension. The conventional cell's a lies along x and its b in the plane of x and y, and tensors are listed as xx, yy, zz, yz, xz and xy. The elastic dipole is minus the formation energy's slope in the strain, with the atoms' chemical potentials fixed. The relaxation volume is that energy's slope in the pressure, where 1 Å³ is 6.24 meV/GPa. It's the crystal's change of volume at a fixed number of sites. An atom's listed neighbours are only its nearest, and may leave out bonds that are over about a tenth longer. A charged defect's values depend on where its electrons go, and have the Fermi level tied to the valence band's top unless they name the conduction band. Where a strain splits either edge, dipoles and slopes take its mean, while the series takes the highest valence state and the lowest conduction one. Under biaxial strain the crystal is a film on the named plane with a free face, and under uniaxial stress a bar along the named direction with free sides, both by linear elasticity.", "notes": [], "host_crystal": {"space_group": "F-43m", "a_b_c_Å": {"HSE06": [4.771, 4.771, 4.771], "DD-r²SCAN": [4.773, 4.773, 4.773], "r²SCAN": [4.785, 4.785, 4.785]}, "volume_per_atom_Å3": {"HSE06": 13.58, "DD-r²SCAN": 13.6, "r²SCAN": 13.69}, "bulk_modulus_GPa": {"HSE06": 146, "DD-r²SCAN": 145, "r²SCAN": 140}, "elastic_constants_in_HSE06_GPa": {"C11": 296, "C12": 71, "C44": 160}, "band_gap_eV": {"HSE06": 1.82, "DD-r²SCAN": 1.87, "r²SCAN": 1.38}, "gap_under_pressure_meV_per_GPa": {"HSE06": -6.7, "DD-r²SCAN": -6.5, "r²SCAN": -7.0, "G₀W₀": -5.5}, "dipole_to_add_per_unit_charge_for_the_conduction_band_in_HSE06_eV": [-1.0, -1.0, -1.0, 0.0, 0.0, 0.0]}, "states": [{"charge": 1, "net_spin_μB": 0, "structure_in_HSE06": {"point_group_within_0.04_Å": "-43m", "in_words": "One Si has 4 As at 2.27 Å, and lies on a site of B, which in the perfect crystal has 4 neighbours at a mean 2.07 Å.", "nearest_atoms_Å": ["Si 0.00 0.00 0.00", "As 1.31 1.31 1.31", "As 1.31 -1.31 -1.31", "As -1.31 1.31 -1.31", "As -1.31 -1.31 1.31"]}, "Bader_charges_and_volumes_in_HSE06": "Si +1.91 e and 9.0 Å³; the perfect host's As -0.20 e and 18.5 Å³; the perfect host's B +0.20 e and 8.7 Å³", "elastic_dipole_eV": {"HSE06": [12.7, 12.7, 12.7, 0.0, 0.0, 0.0], "DD-r²SCAN": [12.7, 12.7, 12.7, 0.0, 0.0, 0.0], "r²SCAN": [12.5, 12.5, 12.5, 0.0, 0.0, 0.0]}, "relaxation_volume_Å3": {"HSE06": 14.0, "DD-r²SCAN": 14.0, "r²SCAN": 14.2}, "relaxation_volume_with_the_Fermi_level_at_the_conduction_band_Å3": {"HSE06": 12.9, "DD-r²SCAN": 13.0, "r²SCAN": 13.1}, "slopes_of_the_formation_energy": {"meV_per_%_of_biaxial_strain": {"(0 0 1)": {"HSE06": -193, "DD-r²SCAN": -195, "r²SCAN": -192}}, "meV_per_%_of_strain_under_uniaxial_stress": {"[1 1 0]": {"HSE06": -95, "DD-r²SCAN": -96, "r²SCAN": -94}}}}], "agreement_of_the_methods": "Each of the defect's volumes and slopes has 3 methods. Of the 4 that aren't close to zero, they agree on every sign, and their range is a median 2% of the largest size.", "series_in_HSE06": {"hydrostatic_pressure": {"volume_change_%": [-1.5, 0.0, 1.5], "pressure_GPa": [2.26, 0.0, -2.11], "band_gap_eV": [1.804, 1.819, 1.834], "charge_+1": {"change_in_formation_energy_meV": [193, 0, -187], "the_same_at_the_conduction_band_meV": [178, 0, -172], "mean_distance_from_Si_to_its_4_nearest_As_Å": [2.266, 2.275, 2.285]}}, "biaxial_strain_on_(0 0 1)": {"strain_%": [-2.0, -1.0, 0.0, 1.0, 2.0], "stress_GPa": [-7.17, -3.45, 0.0, 3.2, 6.18], "volume_change_per_unit_strain": 1.52, "band_gap_eV": [1.547, 1.685, 1.819, 1.603, 1.396], "rise_of_the_valence_top_beyond_its_mean_slope_meV": [111, 53, 0, 99, 195], "what_spin–orbit_coupling_would_add_to_that_rise_meV": [-2, -1, 0, -33, -47], "charge_+1": {"change_in_formation_energy_meV": [504, 248, 0, -92, -184], "the_same_at_the_conduction_band_meV": [232, 114, 0, -308, -607], "mean_distance_from_Si_to_its_4_nearest_As_Å": [2.256, 2.266, 2.275, 2.285, 2.295]}}, "uniaxial_stress_along_[1 1 0]": {"strain_%": [-1.0, 0.0, 1.0], "stress_GPa": [-3.36, 0.0, 3.17], "volume_change_per_unit_strain": 0.75, "band_gap_eV": [1.709, 1.819, 1.705], "rise_of_the_valence_top_beyond_its_mean_slope_meV": [70, 0, 48], "what_spin–orbit_coupling_would_add_to_that_rise_meV": [-26, 0, -14], "charge_+1": {"change_in_formation_energy_meV": [166, 0, -46], "the_same_at_the_conduction_band_meV": [55, 0, -161], "mean_distance_from_Si_to_its_4_nearest_As_Å": [2.271, 2.275, 2.28]}}}, "run_times": ["HSE06 relaxation and search for lower states of the perfect supercell, in the DFT code (256 atoms): 41 s on one H200.", "HSE06 relaxation and search for lower states, in the DFT code (256 atoms): 1,797 s on 16 vCPUs (AMD EPYC).", "HSE06 relaxations and searches for lower states under strain of the perfect supercell, in the DFT code, 3 runs (256 atoms): 79 to 138 s each on one H200.", "HSE06 relaxations and searches for lower states under strain, in the DFT code (256 atoms): 19,331 s on 16 vCPUs (Intel Xeon).", "DD-r²SCAN relaxation and search for lower states of the perfect supercell, in the DFT code (256 atoms): 54 s on one H200.", "DD-r²SCAN relaxation and search for lower states, in the DFT code (256 atoms): 61 s on one H100.", "r²SCAN relaxation and search for lower states of the perfect supercell, in the DFT code (256 atoms): 276 s on 16 vCPUs (AMD EPYC).", "r²SCAN relaxation and search for lower states, in the DFT code (256 atoms): 221 s on 16 vCPUs (AMD EPYC)."]}